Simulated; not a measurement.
{"material": "I4/mcm AgAuF₄(112) on P2₁/m PbTi₃O₇(001)", "family": "junctions of semiconductors and insulators", "design": {"substrate": "PbTi3O7", "film": "AgAuF4", "fit": 1}, "method": "One abrupt interface between two stoichiometric slabs in vacuum, at 0 K, with the film strained to the substrate. Indices are on the axes of each space group's standard setting. Each crystal was relaxed beforehand in r²SCAN+rVV10 in VASP. The learned potential PET-MAD ranked its faces and endings, and with D3 chose the arrangement, and but for magnetic metals and some other magnets set the film's thinning and inner displacements and each slab's far face, which DFT holds as they are. r²SCAN+rVV10 in our DFT code (PAW, 480 eV, dipole correction) relaxed up to 6 Å on each side of the interface, and the same atoms of each slab alone, for up to three pairs of endings. The values are those of the pair with the highest work of separation less the cost of its two cuts, which is the potential's less what the bare slabs gain in DFT. Band edges are those of the unstrained bulk crystals in HSE06, plus any spin–orbit shift from r²SCAN in VASP, lined up by the atoms' potentials in each slab's middle, and followed to the interface along any field there.", "check_against_measurements": {"summary": "The valence offsets were compared with published measurements on 103 pairs, whatever face was measured, and the conduction offsets on 40, many of them derived from measured gaps. They were 0.91 and 0.93 eV off (root mean square). Half of the valence offsets were within 0.38 eV, but 19 missed by over 1 eV, and the worst by 3.9 eV. Sorted afterwards, those with a face that is said to be made neutral by a partly filled plane, or with a warning of a field, did no better than predicting no change, and those with a gap of over 6 eV were about 1.2 eV off. The work and the dipole are unchecked. About a fifth of the library was added after this comparison: most of its magnets, ordered alloys and semimetals, every crystal of over 24 atoms, and those with Pr, Nd or a noble gas.", "properties": {"valence offset": {"bar": "missed, with a mean error in a change of 0.92 eV, against a bar of 0.35 and 1.76 for predicting no change", "least_change_taken_as_resolved": "0.95 eV"}, "conduction offset": {"bar": "missed, with a mean error in a change of 0.70 eV, against a bar of 0.35 and 1.42 for predicting no change", "least_change_taken_as_resolved": "0.95 eV"}}}, "known_limit": "Our DFT code often warns that a k-mesh, which is shifted off Γ, lacks the crystal's symmetry. For 107 bulk crystals with that warning, the HSE06 gaps were within 0.1 eV of VASP's. Its effect on the slabs is untested.", "warnings": ["Nothing tests how far the two crystals would react in time, or whether this interface could be grown. Other faces, endings or oxygen contents can give very different values."], "substrate": {"formula": "PbTi3O7", "space_group": "P2_1/m", "lattice_lengths_A": [6.585, 3.808, 10.722], "face": "(001)", "cells_in_the_ending": 1, "outer_planes_before_relaxing": "O, TiO at 0.8 Å, O at 1.0 Å, Ti at 1.6 Å", "on_the_relaxed_bare_face": "each element's outermost atom lies at a depth of 0.0 Å for O, 0.7 Å for Ti and 5.8 Å for Pb", "hse06_gap_eV": 3.29, "r2scan_rvv10_gap_without_spin_orbit_coupling_eV": 2.32, "spin_orbit_coupling_included": true, "bare_ionisation_energy_eV": 7.19, "bare_electron_affinity_eV": 3.9}, "film": {"formula": "AgAuF4", "space_group": "I4/mcm", "lattice_lengths_A": [5.623, 5.623, 10.803], "face": "(112)", "cells_in_the_ending": 1, "outer_planes_before_relaxing": "F, F₂ at 1.1 Å, Ag₂Au₂F at 1.9 Å, F at 2.2 Å", "on_the_relaxed_bare_face": "each element's outermost atom lies at a depth of 0.0 Å for F, 1.9 Å for Au and 2.0 Å for Ag", "note": "The lattice lengths are the unstrained crystal's, and the bare levels the strained film's.", "hse06_gap_eV": 2.3, "r2scan_rvv10_gap_without_spin_orbit_coupling_eV": 1.03, "spin_orbit_coupling_included": true, "bare_ionisation_energy_eV": 8.27, "bare_electron_affinity_eV": 5.97}, "fit": "1 cell of AgAuF₄(112) on 2 of PbTi₃O₇(001), with [11-1] along [100], in 50.1 Å² and 172 atoms; the film is strained by −1.8% and −4.2% in the plane and +3.9% along its normal", "values": {"valence_offset_eV": -0.87, "conduction_offset_eV": -1.86, "work_of_separation_J_per_m2": 0.85, "shortest_distance_across_A": 2.18, "interface_dipole_eV": 0.21, "alignment": "staggered (type II), with the lower conduction edge in AgAuF₄ and the higher valence edge in PbTi₃O₇"}, "standard_errors": {}, "definitions": {"valence_offset_eV": "The film's valence edge less the substrate's.", "conduction_offset_eV": "The film's conduction edge less the substrate's.", "work_of_separation_J_per_m2": "The energy to part the interface into two relaxed slabs, with the film still strained.", "shortest_distance_across_A": "The shortest distance between an atom of the substrate and one of the film.", "interface_dipole_eV": "How far joining raises the film's levels against the substrate's, from where a common vacuum level puts them."}, "search": ["the learned potential PET-MAD, with D3's dispersion, relaxed 32 placings of 2 pairs of endings, and has a work of separation of 0.90 J/m² for this one", "PbTi₃O₇ ends, before relaxing and in one cell of its face, in O, TiO at 0.8 Å, O at 1.0 Å, Ti at 1.6 Å", "AgAuF₄ ends, before relaxing and in one cell of its face, in F, F₂ at 1.1 Å, Ag₂Au₂F at 1.9 Å, F at 2.2 Å"], "other_endings": ["in the same DFT with PbTi₃O₇ ending in PbO, TiO at 0.9 Å, O at 1.3 Å, O₂ at 2.5 Å, which ranks 0.07 J/m² behind: valence offset −0.82 eV, conduction offset −1.81 eV, dipole +1.21 eV and work of separation 0.78 J/m², with a bare ionisation energy of 6.24 eV for PbTi₃O₇ and Ag–O nearest across (its joined cell's furthest atom, of O, moved 0.89 Å)"], "bonding": "shortest distance across 2.18 Å (F–Ti, the film's atom first); contacts within 1.17 times their covalent radii and 0.7 Å of both atoms' shortest: F–Ti 6.0 per nm² at 2.18–2.27 Å, Ag–O 4.0 per nm² at 2.25–2.26 Å", "structure": {"cell_A": [[0.0, 6.585, 0.0], [-7.616, 0.0, 0.0], [0.0, 0.0, 60.48]], "symbols": "O Pb Ti O O O O Ti Pb O O Ti O O Ti O O Ti O O Ti O O Pb Ti O O O O Ti Pb O O Ti O O Ti O O Ti O O Ti O O Pb Ti O O O O Ti Pb O O Ti O O Ti O O Ti O O Ti O O Pb Ti O O O O Ti Pb O O Ti O O Ti O O Ti O O Ti O F F F F Ag Ag Au Au F F F F F F F F Ag Ag Au Au F F F F F F F F Ag Ag Au Au F F F F F F F F Ag Ag Au Au F F F F F F F F Ag Ag Au Au F F F F F F F F Ag Ag Au Au F F F F F F F F Ag Ag Au Au F F F F", "substrate_atoms": 88, "positions_from_the_learned_potential_A": [[-0.95, 1.17, 7.9], [-2.86, 2.67, 8.15], [-0.96, 6.39, 9.11], [-2.86, 6.57, 9.4], [-0.95, 4.56, 9.06], [-2.86, 2.52, 10.47], [-0.96, 0.56, 10.92], [-2.86, 0.78, 11.19], [-0.95, 3.82, 11.31], [-2.86, 5.47, 11.91], [-2.86, 1.13, 13.09], [-2.86, 5.73, 13.71], [-2.86, 3.81, 14.0], [-0.95, 5.81, 14.11], [-2.86, 2.18, 14.68], [-0.95, 1.92, 15.14], [-2.86, 0.09, 15.59], [-0.95, 6.42, 16.05], [-2.86, 2.79, 16.61], [-0.95, 4.78, 16.73], [-0.95, 2.87, 17.02], [-0.95, 0.89, 17.64], [-0.95, 3.15, 18.81], [-2.86, 4.88, 19.06], [-0.95, 1.28, 19.59], [-2.86, 1.48, 19.88], [-0.95, 6.07, 20.08], [-2.86, 4.05, 21.25], [-0.95, 2.05, 21.45], [-2.86, 2.26, 21.74], [-0.95, 5.24, 22.27], [-2.86, 0.38, 22.52], [-2.86, 2.61, 23.66], [-2.85, 0.64, 24.33], [-2.87, 5.31, 24.49], [-0.95, 0.69, 24.75], [-2.87, 3.7, 25.21], [-0.93, 3.53, 25.68], [-2.86, 1.55, 26.19], [-0.97, 1.24, 26.73], [-2.84, 4.26, 27.03], [-0.95, 6.23, 27.45], [-0.9, 4.28, 27.48], [-0.99, 2.51, 28.13], [-4.76, 1.17, 7.9], [-6.67, 2.67, 8.15], [-4.76, 6.39, 9.11], [-6.67, 6.57, 9.4], [-4.76, 4.56, 9.06], [-6.67, 2.52, 10.47], [-4.76, 0.56, 10.92], [-6.67, 0.78, 11.19], [-4.76, 3.82, 11.31], [-6.67, 5.47, 11.91], [-6.67, 1.13, 13.09], [-6.66, 5.73, 13.71], [-6.66, 3.81, 14.0], [-4.76, 5.81, 14.11], [-6.66, 2.18, 14.68], [-4.76, 1.92, 15.14], [-6.66, 0.09, 15.59], [-4.76, 6.42, 16.05], [-6.66, 2.79, 16.61], [-4.76, 4.78, 16.73], [-4.76, 2.87, 17.02], [-4.76, 0.89, 17.64], [-4.76, 3.15, 18.81], [-6.66, 4.88, 19.06], [-4.76, 1.28, 19.59], [-6.66, 1.48, 19.88], [-4.76, 6.07, 20.08], [-6.66, 4.05, 21.25], [-4.76, 2.05, 21.45], [-6.66, 2.26, 21.74], [-4.76, 5.24, 22.27], [-6.66, 0.38, 22.52], [-6.65, 2.63, 23.67], [-6.66, 0.65, 24.34], [-6.64, 5.32, 24.55], [-4.76, 0.73, 24.74], [-6.64, 3.7, 25.26], [-4.76, 3.52, 25.73], [-6.67, 1.59, 26.19], [-4.77, 1.28, 26.72], [-6.66, 4.27, 27.16], [-4.86, 6.26, 27.4], [-4.68, 4.32, 27.6], [-4.74, 2.55, 28.17], [-3.11, 5.12, 52.58], [-0.63, 6.02, 51.43], [-5.59, 6.01, 51.46], [-3.1, 2.83, 51.14], [-5.01, 1.49, 50.59], [-1.21, 1.5, 50.55], [-3.11, 4.74, 50.72], [-6.91, 4.85, 50.68], [-3.11, 0.05, 50.26], [-5.58, 3.66, 49.91], [-0.62, 3.67, 49.89], [-6.92, 0.82, 49.19], [-3.1, 4.38, 48.76], [-4.44, 1.55, 48.17], [-1.76, 1.6, 48.11], [-6.91, 5.17, 47.64], [-1.25, 3.83, 47.32], [-4.95, 3.78, 47.33], [-6.9, 0.5, 47.26], [-3.1, 0.49, 47.25], [-6.89, 2.42, 46.93], [-1.76, 6.04, 46.3], [-4.43, 5.95, 46.4], [-3.09, 3.06, 45.9], [-6.89, 0.22, 45.31], [-0.6, 3.82, 44.91], [-5.54, 3.91, 44.81], [-3.2, 0.88, 44.28], [-5.04, 6.08, 43.94], [-1.13, 6.1, 43.95], [-3.08, 2.8, 43.94], [-6.89, 2.8, 43.94], [-2.97, 4.71, 43.59], [-5.57, 1.77, 42.97], [-0.63, 1.68, 43.07], [-6.9, 5.37, 42.57], [-3.08, 2.53, 41.98], [-4.41, 6.13, 41.58], [-1.73, 6.22, 41.48], [-7.0, 3.2, 40.95], [-1.23, 1.81, 40.61], [-4.94, 1.83, 40.62], [-6.89, 5.11, 40.61], [-3.09, 5.11, 40.61], [-6.78, 0.44, 40.27], [-1.76, 4.09, 39.64], [-4.43, 4.0, 39.74], [-3.09, 1.1, 39.24], [-6.89, 4.84, 38.65], [-0.6, 1.86, 38.26], [-5.54, 1.95, 38.15], [-3.2, 5.51, 37.62], [-5.04, 4.13, 37.28], [-1.13, 4.14, 37.29], [-3.08, 0.84, 37.28], [-6.89, 0.84, 37.29], [-2.97, 2.76, 36.94], [-5.57, 6.4, 36.32], [-0.63, 6.31, 36.41], [-6.9, 3.42, 35.91], [-3.08, 0.57, 35.33], [-4.43, 4.19, 34.85], [-1.73, 4.21, 34.82], [-6.88, 1.28, 34.28], [-1.15, 6.5, 34.03], [-4.99, 6.47, 33.99], [-6.89, 3.2, 33.93], [-3.08, 3.13, 33.94], [-6.89, 5.12, 33.56], [-1.72, 2.08, 33.02], [-4.44, 2.06, 33.04], [-3.03, 5.88, 32.81], [-6.89, 2.96, 31.95], [-0.62, 0.11, 31.47], [-5.62, 0.11, 31.48], [-3.12, 3.61, 31.2], [-5.09, 2.23, 30.44], [-1.16, 2.22, 30.41], [-3.15, 5.53, 30.9], [-6.93, 5.66, 30.52], [-3.13, 0.85, 30.47], [-5.59, 4.55, 29.61], [-0.67, 4.58, 29.59], [-3.24, 5.09, 29.04]], "relaxed_positions_A": [[-0.95, 1.17, 7.9], [-2.86, 2.67, 8.15], [-0.96, 6.39, 9.11], [-2.86, 6.57, 9.4], [-0.95, 4.56, 9.06], [-2.86, 2.52, 10.47], [-0.96, 0.56, 10.92], [-2.86, 0.78, 11.19], [-0.95, 3.82, 11.31], [-2.86, 5.47, 11.91], [-2.86, 1.13, 13.09], [-2.86, 5.73, 13.71], [-2.86, 3.81, 14.0], [-0.95, 5.81, 14.11], [-2.86, 2.18, 14.68], [-0.95, 1.92, 15.14], [-2.86, 0.09, 15.59], [-0.95, 6.42, 16.05], [-2.86, 2.79, 16.61], [-0.95, 4.78, 16.73], [-0.95, 2.87, 17.02], [-0.95, 0.89, 17.64], [-0.95, 3.15, 18.81], [-2.86, 4.88, 19.06], [-0.95, 1.28, 19.59], [-2.86, 1.48, 19.88], [-0.95, 6.07, 20.08], [-2.86, 4.05, 21.25], [-0.95, 2.05, 21.45], [-2.86, 2.26, 21.74], [-0.95, 5.24, 22.27], [-2.86, 0.38, 22.52], [-2.86, 2.6, 23.68], [-2.86, 0.66, 24.33], [-2.87, 5.32, 24.51], [-0.95, 0.7, 24.78], [-2.86, 3.72, 25.22], [-0.93, 3.53, 25.69], [-2.86, 1.55, 26.22], [-0.96, 1.23, 26.75], [-2.84, 4.28, 27.04], [-0.94, 6.24, 27.51], [-0.91, 4.28, 27.49], [-0.99, 2.51, 28.15], [-4.76, 1.17, 7.9], [-6.67, 2.67, 8.15], [-4.76, 6.39, 9.11], [-6.67, 6.57, 9.4], [-4.76, 4.56, 9.06], [-6.67, 2.52, 10.47], [-4.76, 0.56, 10.92], [-6.67, 0.78, 11.19], [-4.76, 3.82, 11.31], [-6.67, 5.47, 11.91], [-6.67, 1.13, 13.09], [-6.66, 5.73, 13.71], [-6.66, 3.81, 14.0], [-4.76, 5.81, 14.11], [-6.66, 2.18, 14.68], [-4.76, 1.92, 15.14], [-6.66, 0.09, 15.59], [-4.76, 6.42, 16.05], [-6.66, 2.79, 16.61], [-4.76, 4.78, 16.73], [-4.76, 2.87, 17.02], [-4.76, 0.89, 17.64], [-4.76, 3.15, 18.81], [-6.66, 4.88, 19.06], [-4.76, 1.28, 19.59], [-6.66, 1.48, 19.88], [-4.76, 6.07, 20.08], [-6.66, 4.05, 21.25], [-4.76, 2.05, 21.45], [-6.66, 2.26, 21.74], [-4.76, 5.24, 22.27], [-6.66, 0.38, 22.52], [-6.65, 2.62, 23.7], [-6.66, 0.67, 24.33], [-6.64, 5.33, 24.57], [-4.76, 0.73, 24.77], [-6.64, 3.71, 25.26], [-4.76, 3.52, 25.75], [-6.67, 1.59, 26.22], [-4.77, 1.28, 26.74], [-6.66, 4.29, 27.18], [-4.84, 6.27, 27.46], [-4.69, 4.32, 27.57], [-4.73, 2.55, 28.19], [-3.12, 5.15, 52.54], [-0.63, 6.05, 51.39], [-5.59, 6.04, 51.42], [-3.11, 2.86, 51.11], [-5.02, 1.52, 50.55], [-1.21, 1.53, 50.52], [-3.11, 4.77, 50.68], [-6.91, 4.88, 50.64], [-3.11, 0.08, 50.22], [-5.58, 3.69, 49.88], [-0.63, 3.7, 49.85], [-6.93, 0.85, 49.16], [-3.1, 4.41, 48.73], [-4.45, 1.58, 48.14], [-1.76, 1.63, 48.07], [-6.91, 5.2, 47.6], [-1.26, 3.86, 47.28], [-4.95, 3.81, 47.3], [-6.91, 0.53, 47.22], [-3.1, 0.52, 47.22], [-6.9, 2.45, 46.89], [-1.76, 6.07, 46.27], [-4.44, 5.98, 46.36], [-3.09, 3.09, 45.86], [-6.89, 0.25, 45.28], [-0.6, 3.85, 44.88], [-5.55, 3.94, 44.78], [-3.2, 0.91, 44.25], [-5.04, 6.11, 43.9], [-1.14, 6.13, 43.91], [-3.09, 2.83, 43.9], [-6.9, 2.82, 43.91], [-2.97, 4.74, 43.56], [-5.57, 1.8, 42.94], [-0.63, 1.71, 43.03], [-6.9, 5.4, 42.53], [-3.08, 2.56, 41.95], [-4.41, 6.16, 41.55], [-1.74, 6.25, 41.45], [-7.01, 3.23, 40.92], [-1.23, 1.84, 40.57], [-4.95, 1.86, 40.59], [-6.9, 5.14, 40.58], [-3.09, 5.14, 40.58], [-6.78, 0.47, 40.23], [-1.76, 4.12, 39.61], [-4.44, 4.03, 39.71], [-3.09, 1.13, 39.21], [-6.89, 4.87, 38.62], [-0.6, 1.89, 38.22], [-5.55, 1.98, 38.12], [-3.2, 5.54, 37.59], [-5.04, 4.16, 37.24], [-1.14, 4.17, 37.26], [-3.09, 0.87, 37.25], [-6.9, 0.87, 37.25], [-2.97, 2.78, 36.9], [-5.57, 6.43, 36.28], [-0.63, 6.34, 36.38], [-6.9, 3.45, 35.88], [-3.08, 0.6, 35.29], [-4.43, 4.23, 34.84], [-1.73, 4.24, 34.82], [-6.9, 1.3, 34.26], [-1.16, 6.52, 34.0], [-5.0, 6.5, 33.97], [-6.9, 3.21, 33.9], [-3.08, 3.16, 33.93], [-6.9, 5.13, 33.53], [-1.73, 2.1, 33.02], [-4.45, 2.09, 33.05], [-3.06, 5.85, 32.84], [-6.89, 2.96, 31.94], [-0.63, 0.12, 31.48], [-5.61, 0.13, 31.5], [-3.12, 3.59, 31.22], [-5.1, 2.21, 30.39], [-1.16, 2.2, 30.38], [-3.14, 5.51, 30.93], [-6.92, 5.67, 30.54], [-3.13, 0.82, 30.53], [-5.57, 4.56, 29.65], [-0.64, 4.57, 29.63], [-3.19, 5.08, 29.07]], "largest_force_eV_per_A": 0.048}, "run_times": ["structure search with the learned potential PET-MAD and D3 (172 atoms): 658 s on 16 vCPUs (AMD EPYC).", "r²SCAN+rVV10 potentials and edges of a bulk crystal in our DFT code, 2 runs (12 to 22 atoms): 5 to 18 s each on 16 vCPUs (AMD EPYC).", "HSE06 band edges of a bulk crystal in our DFT code (22 atoms): 10 s on 60 vCPUs (AMD EPYC).", "HSE06 band edges of a bulk crystal in our DFT code (12 atoms): 8 s on 16 vCPUs (AMD EPYC).", "r²SCAN+rVV10 relaxation of a slab in our DFT code, 5 runs (84 to 172 atoms): 77 to 1,529 s each on 16 vCPUs (AMD EPYC).", "r²SCAN+rVV10 single point of a slab in our DFT code, 5 runs (84 to 172 atoms): 43 to 496 s each on 16 vCPUs (AMD EPYC)."]}